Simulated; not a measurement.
{"property": "segregation of a dopant, solute or vacancy to a planar fault", "host": "AlN", "host_structure": "wurtzite", "fault": "I2 stacking fault on (0 0 0 1)", "guest": "interstitial He, neutral", "series": ["Interstitials at the I2 stacking fault on (0 0 0 1) in wurtzite AlN"], "definition": "A segregation energy is that of the cell with the guest at a site, less that with it at the reference, 11.1 Å from the fault's middle. A negative one means that the fault binds the guest. The record is for this charge alone, which needn't be the stable one.", "method": "r²SCAN, with plane waves and PAW, in a fixed periodic cell of 240 sites, in which the faults lie 25 Å apart and the guest 10.8 Å from its images. The learned potential PET-MAD, which knows no charge, relaxed 33 starts, in the empty spheres and bonds near the fault and far from it. r²SCAN relaxed every atom from 8 starts, among them the potential's lowest forms, shaken and without symmetry. The plane waves faded out smoothly about a cutoff of 510 eV, with Gaussian smearing of 0.01 eV, and energies are taken to zero width. The k-mesh was 2×2×1, shifted off Γ. The DFT code's search for lower electronic states ran on each final structure, and included magnetic ones. HSE06 and PBEsol repeated the main sites as single points on r²SCAN's structures, at 480 and 480 eV. The structures were scaled by 1.002 for PBEsol, which brings the pure host to that functional's own volume. There is no spin–orbit coupling, and no vibration or temperature. Neighbours are listed out to 2.30 Å, or to 1.22 times the nearest one's distance if that is more.", "known_errors": "No segregation energy has been checked against a measurement. Wider or longer cells moved ten guests' energies by 0.003 eV (3%) on average, and at most by 0.019. A search with about three times the starts, and harder shakes, changed one of 32 cases drawn at random by over 0.01 eV: an interstitial H, by 0.08. None of those guests had a lone pair.", "segregation_energy_on_the_lowest_site_found_in_the_fault's_own_layers_eV": {"r2SCAN": 0.313, "HSE06": 0.312, "PBEsol": 0.32}, "agreement": "The methods agree on the sign. They span 0.008, or 3% of their mean size.", "lowest_site_near_the_fault": {"height_ang": 3.58, "segregation_energy_eV": {"r2SCAN": -0.007, "HSE06": -0.006, "PBEsol": -0.005}}, "sites": [{"height_ang": 0.94, "segregation_energy_eV": {"r2SCAN": 0.313, "HSE06": 0.312, "PBEsol": 0.32}, "r2SCAN": {"neighbours_ang": "1 Al at 1.922, 3 Al at 1.958, 3 N at 2.207, 3 N at 2.212", "bader_charge_e": -0.12, "gap_on_a_mesh_that_misses_the_band_edges_eV": 4.78}}, {"height_ang": -1.56, "segregation_energy_eV": {"r2SCAN": 0.32}, "r2SCAN": {"neighbours_ang": "1 Al at 1.915, 3 Al at 1.960, 6 N at 2.206", "bader_charge_e": -0.12, "gap_on_a_mesh_that_misses_the_band_edges_eV": 4.79}}, {"height_ang": 1.59, "segregation_energy_eV": {"r2SCAN": 1.17}, "r2SCAN": {"neighbours_ang": "4 N at 1.963, 3 Al at 2.204, 3 Al at 2.241", "bader_charge_e": -0.12, "gap_on_a_mesh_that_misses_the_band_edges_eV": 4.76}}, {"height_ang": 3.58, "segregation_energy_eV": {"r2SCAN": -0.007, "HSE06": -0.006, "PBEsol": -0.005}, "r2SCAN": {"neighbours_ang": "3 Al at 1.990, 3 N at 2.147, 3 N at 2.272", "bader_charge_e": -0.11, "gap_on_a_mesh_that_misses_the_band_edges_eV": 4.8}}, {"height_ang": 11.06, "role": "the reference", "stands_at_eV": 0.0, "r2SCAN": {"neighbours_ang": "3 Al at 1.992, 3 N at 2.144, 3 N at 2.268", "bader_charge_e": -0.11, "gap_on_a_mesh_that_misses_the_band_edges_eV": 4.81}}, {"height_ang": -11.42, "segregation_energy_eV": {"r2SCAN": 0.0}, "r2SCAN": {"neighbours_ang": "3 Al at 1.992, 3 N at 2.143, 3 N at 2.269", "bader_charge_e": -0.11, "gap_on_a_mesh_that_misses_the_band_edges_eV": 4.81}}], "relaxation_volume_at_the_reference_from_the_cell's_pressure_r2SCAN_ang3": 3.1, "clean_fault_r2SCAN": {"energy_mJ_per_m2": 210, "expansion_along_the_normal_ang": 0.069, "volume_for_each_site_ang3": 10.44}, "perfect_crystal_r2SCAN": {"space_group": "P6_3mc (186)", "unstrained_cell_to_which_the_indices_refer": {"a_ang": 3.107, "b_ang": 3.107, "c_ang": 4.979, "alpha": 90.0, "beta": 90.0, "gamma": 120.0}, "bulk_modulus_at_fixed_shape_and_sites_GPa": 211, "unstrained_gap_eV": 4.91}, "structures_r2SCAN": {"about": "The atoms are those nearest the guest, in Å from it, with z along the fault's normal.", "cell_ang": [[9.321, -5.382, 0.0], [0.0, 10.763, 0.0], [-1.554, -0.897, 24.964]], "at_a_height_of_0.94_ang": ["He 0.000 0.000 0.000", "Al 0.000 0.000 1.922", "Al -1.595 -0.921 -0.665", "Al 0.000 1.842 -0.665", "Al 1.595 -0.921 -0.665", "N -1.565 0.904 -1.266", "N 0.000 -1.808 -1.266", "N 1.566 0.904 -1.266", "N -1.566 -0.904 1.274", "N 0.000 1.808 1.274", "N 1.566 -0.904 1.274"], "at_the_reference": ["He 0.000 0.000 0.000", "Al 1.585 0.915 -0.786", "Al 0.000 -1.830 -0.786", "Al -1.585 0.915 -0.786", "N 1.574 0.909 1.137", "N 0.000 -1.817 1.137", "N -1.574 0.909 1.137", "N -1.563 -0.903 -1.374", "N 1.563 -0.903 -1.374", "N 0.000 1.805 -1.374", "Al -1.564 -0.903 1.734", "Al 0.000 1.805 1.734", "Al 1.564 -0.903 1.734"]}, "run_times": ["r²SCAN relaxation of the perfect crystal, in the DFT code (4 atoms): 10 s on 8 vCPUs (AMD EPYC).", "r²SCAN relaxation of a fault, with single points of it and of the perfect crystal, in the DFT code (20 atoms): 39 s on 16 vCPUs (AMD EPYC).", "a search of a guest's sites and forms on the learned potential PET-MAD (240 atoms): 290 s on 16 vCPUs (AMD EPYC).", "r²SCAN runs of the wide cell without a guest, in the DFT code, 2 runs (240 atoms): 15 to 79 s each on 16 vCPUs (AMD EPYC, AMD EPYC 9R45).", "r²SCAN relaxation and single point of a guest at one site, in the DFT code, 8 runs (241 atoms): 125 to 485 s each on 16 vCPUs (AMD EPYC, Intel Xeon).", "HSE06 single points on r²SCAN's structures, in the DFT code (241 atoms): 1,328 s on 32 vCPUs (Intel Xeon).", "PBEsol search for the perfect crystal's volume, in the DFT code (4 atoms): 4 s on 8 vCPUs (AMD EPYC).", "PBEsol single points on r²SCAN's structures, in the DFT code, 3 runs (241 atoms): 81 to 107 s each on 16 vCPUs (AMD EPYC, Intel Xeon, Intel Xeon 6975P-C)."]}